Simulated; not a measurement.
{"material": "I4₁/amd Sn(110) on R-3m Sr₃P₂O₈(01-15)", "family": "metals on semiconductors and insulators", "design": {"substrate": "Sr3P2O8", "film": "Sn", "fit": 1}, "method": "One abrupt interface between two stoichiometric slabs in vacuum, at 0 K, with the film strained to the substrate. Indices are on the axes of each space group's standard setting. Each crystal was relaxed beforehand in r²SCAN+rVV10 in VASP. The learned potential PET-MAD ranked its faces and endings, and with D3 chose the arrangement, and but for magnetic metals and some other magnets set the film's thinning and inner displacements and each slab's far face, which DFT holds as they are. r²SCAN+rVV10 in our DFT code (PAW, 480 eV, dipole correction) relaxed up to 6 Å on each side of the interface, and the same atoms of each slab alone, for up to three pairs of endings. The values are those of the pair with the highest work of separation less the cost of its two cuts, which is the potential's less what the bare slabs gain in DFT. Band edges are those of the unstrained bulk crystals in HSE06, plus any spin–orbit shift from r²SCAN in VASP, lined up by the atoms' potentials in each slab's middle, and followed to the interface along any field there.", "check_against_measurements": {"summary": "The barriers were compared with published measurements on 249 pairs, whatever face was measured and with a pair's two barriers related by its measured gap, and were 0.45 eV off for electrons and 0.53 for holes (root mean square), with the largest misses on wide gaps. Their differences between two substrates under one metal beat predicting none, though for electrons only narrowly without the gaps of over 5 eV, but those between two metals on one substrate didn't: they were 0.44 eV off against 0.38, though 70% of those measured at 0.2 eV or more had the right sign. The works were compared with those of 62 pairs, mostly from liquid drops on ceramics or glass and then raised by 28% (the median by which the solid metals' calculated surface energies exceed their liquids' measured surface tensions), and were 0.76 J/m² too high on average, most of all on nitrides, SiC and diamond, and their differences were worse than predicting none (1.04 against 0.54 J/m²). The dipole is unchecked. Where two metals' barriers were calculated to differ by 0.65 eV or more, the measured difference was typically a third of that, so a ranking of metals is the calculation's, and may not hold in real contacts. The 25 electron barriers that were calculated at 0.6 eV or less, with 1.5 eV or more for holes, were 0.5 eV too low on average. About a fifth of the library was added after this comparison: most of its magnets, ordered alloys and semimetals, every crystal of over 24 atoms, and those with Pr, Nd or a noble gas. Eleven electron barriers with those metals, seven of them Cr's, were then 0.77 eV off, or 0.43 without Cr on BN, which was 2.2 eV too low. Three more were stopped unfinished.", "properties": {"electron barrier": {"bar": "missed, with an error in a change of substrate of 0.63 eV, against a bar of 0.40 and 1.31 for predicting no change", "least_change_taken_as_resolved": "0.65 eV"}, "hole barrier": {"bar": "missed, with an error in a change of substrate of 0.80 eV, against a bar of 0.40 and 1.71 for predicting no change", "least_change_taken_as_resolved": "0.8 eV"}}, "failed": {"a barrier's change between two metals on one substrate": "an error of 0.44 eV, against a bar of 0.40 and 0.38 for predicting no change", "work of separation": "an error in a change of 1.04 J/m², against a bar of 0.45 and 0.54 for predicting no change"}}, "known_limit": "Against measurements of liquid metals on crystals with a gap, this method's works of separation did worse than predicting no change. They are those of ideal, clean faces, and can be many times the measured ones, above all on diamond, SiC and nitrides. Our DFT code often warns that a k-mesh, which is shifted off Γ, lacks the crystal's symmetry. For 107 bulk crystals with that warning, the HSE06 gaps were within 0.1 eV of VASP's. Its effect on the slabs is untested.", "warnings": ["Nothing tests how far the two crystals would react in time, or whether this interface could be grown. Other faces, endings or oxygen contents can give very different values."], "caution": "Some of these results are doubtful; see the notes after them.", "substrate": {"formula": "Sr3P2O8", "space_group": "R-3m", "lattice_lengths_A": [5.363, 5.363, 19.742], "face": "(01-15)", "cells_in_the_ending": 1, "outer_planes_before_relaxing": "O₃, O at 0.6 Å, Sr₃P₂ at 1.1 Å, O at 1.5 Å", "on_the_relaxed_bare_face": "each element's outermost atom lies at a depth of 0.0 Å for O, 1.0 Å for P and 1.1 Å for Sr", "hse06_gap_eV": 7.53, "r2scan_rvv10_gap_without_spin_orbit_coupling_eV": 6.48, "spin_orbit_coupling_included": true, "bare_ionisation_energy_eV": 7.91, "bare_electron_affinity_eV": 0.38}, "film": {"formula": "Sn", "space_group": "I4_1/amd", "lattice_lengths_A": [5.836, 5.836, 3.185], "face": "(110)", "cells_in_the_ending": 1, "outer_planes_before_relaxing": "Sn, Sn at 2.1 Å", "note": "The lattice lengths are the unstrained crystal's, and the bare levels the strained film's.", "bare_work_function_eV": 4.3}, "fit": "8 cells of Sn(110) on 2 of Sr₃P₂O₈(01-15), with [1-1-2] along [12-3-1], in 109.0 Å² and 204 atoms; the film is strained by +2.9% and +0.7% in the plane and −1.1% along its normal", "values": {"electron_barrier_eV": 3.17, "hole_barrier_eV": 4.36, "work_of_separation_J_per_m2": 0.42, "shortest_distance_across_A": 2.27, "interface_dipole_eV": 0.75}, "standard_errors": {}, "definitions": {"electron_barrier_eV": "The substrate's conduction edge less the Fermi level.", "hole_barrier_eV": "The Fermi level less the substrate's valence edge.", "work_of_separation_J_per_m2": "The energy to part the interface into two relaxed slabs, with the film still strained.", "shortest_distance_across_A": "The shortest distance between an atom of the substrate and one of the film.", "interface_dipole_eV": "How far joining raises the film's levels against the substrate's, from where a common vacuum level puts them."}, "search": ["the learned potential PET-MAD, with D3's dispersion, relaxed 32 placings, and has a work of separation of 0.50 J/m² for this one", "Sr₃P₂O₈ ends, before relaxing and in one cell of its face, in O₃, O at 0.6 Å, Sr₃P₂ at 1.1 Å, O at 1.5 Å", "Sn ends, before relaxing and in one cell of its face, in Sn, Sn at 2.1 Å"], "other_endings": [], "bonding": "shortest distance across 2.27 Å (Sn–O, the film's atom first); contacts within 1.17 times their covalent radii and 0.7 Å of both atoms' shortest: Sn–O 1.8 per nm² at 2.27–2.30 Å, Sn–Sr 4.6 per nm² at 3.38–3.81 Å", "structure": {"cell_A": [[2.682, 10.16, 0.0], [-10.727, 0.0, 0.0], [0.0, 0.0, 43.2]], "symbols": "O O O O P Sr Sr Sr P O O O O O O O O P Sr Sr Sr P O O O O O O O O P Sr Sr Sr P O O O O O O O O P Sr Sr Sr P O O O O O O O O P Sr Sr Sr P O O O O O O O O P Sr Sr Sr P O O O O O O O O P Sr Sr Sr P O O O O O O O O P Sr Sr Sr P O O O O O O O O P Sr Sr Sr P O O O O O O O O P Sr Sr Sr P O O O O O O O O P Sr Sr Sr P O O O O O O O O P Sr Sr Sr P O O O O Sn Sn Sn Sn Sn Sn Sn Sn Sn Sn Sn Sn Sn Sn Sn Sn Sn Sn Sn Sn Sn Sn Sn Sn Sn Sn Sn Sn Sn Sn Sn Sn Sn Sn Sn Sn Sn Sn Sn Sn Sn Sn Sn Sn Sn Sn Sn Sn", "substrate_atoms": 156, "positions_from_the_learned_potential_A": [[-4.71, 1.29, 6.78], [-4.07, 4.69, 6.96], [-1.29, 4.53, 7.14], [-2.53, 9.04, 7.5], [-5.33, 4.83, 7.82], [-5.27, 8.86, 8.09], [-2.86, 2.71, 7.83], [-2.63, 6.48, 8.03], [-5.15, 0.39, 7.91], [-5.37, 6.36, 8.25], [-1.18, 0.77, 8.51], [-4.07, 0.58, 9.04], [-5.16, 3.96, 9.1], [-2.58, 5.11, 9.98], [-6.72, 8.08, 10.07], [-3.9, 8.08, 9.99], [-2.61, 2.62, 10.45], [-2.65, 8.29, 10.89], [-5.33, 2.2, 10.78], [-5.33, 6.11, 10.92], [-8.05, 0.02, 11.16], [-2.62, 4.04, 11.07], [-2.7, 9.74, 11.42], [-3.89, 4.22, 11.94], [-1.37, 4.2, 11.97], [-2.68, 7.29, 12.05], [-5.36, 8.58, 12.93], [-1.42, 1.45, 13.02], [-3.94, 1.45, 13.02], [-5.36, 6.14, 13.55], [-2.68, 1.66, 13.89], [-2.68, 5.72, 13.9], [-2.68, 9.7, 13.99], [-5.36, 3.53, 14.08], [-5.36, 7.59, 14.09], [-2.68, 3.11, 14.43], [-6.62, 7.8, 14.96], [-4.11, 7.8, 14.96], [-2.68, 0.67, 15.06], [-5.36, 1.96, 15.94], [-4.11, 4.99, 16.03], [-6.62, 4.99, 16.03], [-2.68, 9.68, 16.56], [-5.36, 5.2, 16.9], [-5.36, 9.26, 16.91], [-2.68, 3.08, 17.0], [-2.68, 7.07, 17.09], [-5.36, 0.96, 17.1], [-5.36, 6.65, 17.44], [-1.26, 1.18, 17.97], [-4.11, 1.18, 17.97], [-5.36, 4.21, 18.06], [-2.76, 5.51, 18.98], [-6.77, 8.54, 19.06], [-3.94, 8.54, 19.09], [-2.71, 3.05, 19.6], [-2.67, 8.77, 19.94], [-5.36, 2.61, 19.82], [-5.39, 6.59, 19.99], [-2.65, 0.43, 20.11], [-2.72, 4.5, 20.13], [-5.36, 0.08, 20.47], [-3.97, 4.67, 21.02], [-1.45, 4.75, 20.98], [-2.64, 7.81, 21.14], [-5.26, 9.0, 21.99], [-1.44, 2.0, 22.0], [-3.94, 1.81, 22.37], [-5.35, 6.53, 22.66], [-2.58, 2.19, 23.02], [-2.69, 6.26, 22.98], [-2.76, 10.0, 22.97], [-5.38, 3.88, 23.02], [-5.4, 8.01, 23.16], [-2.65, 3.65, 23.49], [-6.7, 8.22, 23.91], [-4.14, 8.18, 24.07], [-2.19, 1.21, 24.16], [-10.07, 1.29, 6.78], [-9.43, 4.69, 6.96], [-6.66, 4.53, 7.14], [-7.89, 9.04, 7.5], [0.04, 4.83, 7.82], [0.09, 8.86, 8.09], [-8.22, 2.71, 7.83], [-7.99, 6.48, 8.03], [-10.52, 0.39, 7.91], [-0.01, 6.36, 8.25], [-6.55, 0.77, 8.51], [-9.43, 0.58, 9.04], [0.2, 3.96, 9.1], [-7.94, 5.11, 9.98], [-1.36, 8.08, 10.07], [1.46, 8.08, 9.99], [-7.97, 2.62, 10.45], [-8.02, 8.29, 10.89], [0.03, 2.2, 10.78], [0.04, 6.11, 10.92], [-2.68, 0.02, 11.16], [-7.98, 4.04, 11.07], [-8.07, 9.74, 11.42], [-9.25, 4.22, 11.94], [-6.73, 4.2, 11.97], [-8.04, 7.29, 12.05], [0.0, 8.58, 12.93], [-6.79, 1.45, 13.02], [-9.3, 1.45, 13.02], [0.0, 6.14, 13.55], [-8.04, 1.66, 13.89], [-8.04, 5.72, 13.9], [-8.04, 9.7, 13.99], [0.0, 3.53, 14.08], [0.0, 7.59, 14.09], [-8.04, 3.11, 14.43], [-1.26, 7.8, 14.96], [1.26, 7.8, 14.96], [-8.04, 0.67, 15.06], [0.0, 1.96, 15.94], [1.26, 4.99, 16.03], [-1.26, 4.99, 16.03], [-8.04, 9.68, 16.56], [-0.0, 5.2, 16.9], [0.0, 9.26, 16.91], [-8.04, 3.08, 17.0], [-8.04, 7.07, 17.09], [0.0, 0.96, 17.1], [0.0, 6.65, 17.44], [-6.62, 1.18, 17.97], [-9.47, 1.18, 17.97], [-0.0, 4.21, 18.06], [-7.97, 5.49, 18.97], [-1.41, 8.56, 19.07], [1.44, 8.52, 19.08], [-8.01, 3.04, 19.6], [-8.03, 8.72, 19.94], [-0.0, 2.62, 19.84], [0.0, 6.64, 20.02], [-8.07, 0.43, 20.11], [-8.02, 4.49, 20.13], [-10.72, 0.01, 20.5], [-9.31, 4.73, 20.95], [-6.78, 4.67, 21.04], [-7.99, 7.71, 21.09], [0.12, 8.96, 21.95], [-6.86, 1.85, 22.34], [-9.36, 1.99, 21.97], [0.01, 6.52, 22.68], [-8.22, 2.2, 22.99], [-8.01, 6.26, 23.03], [2.63, 10.1, 23.04], [-0.02, 4.01, 22.91], [-0.0, 8.01, 23.16], [-8.19, 3.66, 23.47], [-1.31, 8.24, 23.91], [1.26, 8.17, 24.04], [-8.6, 1.2, 24.13], [-1.43, 8.3, 36.42], [-2.91, 0.02, 34.45], [-2.42, 9.57, 32.38], [1.09, 8.72, 30.25], [-1.42, 8.52, 28.28], [-2.89, 0.76, 26.22], [-7.8, 9.57, 36.42], [-9.28, 1.29, 34.45], [-0.75, 0.68, 32.38], [-5.29, 9.98, 30.31], [-7.58, 9.88, 28.21], [-8.18, 1.05, 26.28], [-3.77, 4.49, 36.42], [-2.58, 6.37, 34.45], [-4.77, 5.76, 32.38], [-1.29, 4.94, 30.4], [-3.87, 4.54, 28.18], [-2.04, 6.09, 26.51], [0.58, 5.76, 36.42], [1.78, 7.64, 34.45], [-0.41, 7.03, 32.38], [-7.62, 6.17, 30.34], [0.6, 5.91, 28.33], [1.18, 8.3, 26.54], [-5.78, 7.03, 36.42], [-4.59, 8.91, 34.45], [-6.78, 8.3, 32.38], [-3.37, 7.32, 30.23], [-5.77, 7.27, 28.28], [-3.95, 8.6, 26.37], [-1.76, 1.95, 36.42], [-0.57, 3.83, 34.45], [-2.76, 3.22, 32.38], [-9.89, 2.34, 30.29], [-1.55, 2.38, 28.27], [0.02, 3.82, 26.31], [-8.13, 3.22, 36.42], [-6.93, 5.1, 34.45], [-9.13, 4.49, 32.38], [-5.71, 3.68, 30.34], [-8.13, 3.59, 28.02], [-6.24, 5.09, 26.31], [-6.12, 0.68, 36.42], [-4.92, 2.56, 34.45], [-7.11, 1.95, 32.38], [-3.36, 1.08, 30.39], [-5.76, 0.97, 28.68], [-5.41, 2.19, 26.09]], "relaxed_positions_A": [[-4.71, 1.29, 6.78], [-4.07, 4.69, 6.96], [-1.29, 4.53, 7.14], [-2.53, 9.04, 7.5], [-5.33, 4.83, 7.82], [-5.27, 8.86, 8.09], [-2.86, 2.71, 7.83], [-2.63, 6.48, 8.03], [-5.15, 0.39, 7.91], [-5.37, 6.36, 8.25], [-1.18, 0.77, 8.51], [-4.07, 0.58, 9.04], [-5.16, 3.96, 9.1], [-2.58, 5.11, 9.98], [-6.72, 8.08, 10.07], [-3.9, 8.08, 9.99], [-2.61, 2.62, 10.45], [-2.65, 8.29, 10.89], [-5.33, 2.2, 10.78], [-5.33, 6.11, 10.92], [-8.05, 0.02, 11.16], [-2.62, 4.04, 11.07], [-2.7, 9.74, 11.42], [-3.89, 4.22, 11.94], [-1.37, 4.2, 11.97], [-2.68, 7.29, 12.05], [-5.36, 8.58, 12.93], [-1.42, 1.45, 13.02], [-3.94, 1.45, 13.02], [-5.36, 6.14, 13.55], [-2.68, 1.66, 13.89], [-2.68, 5.72, 13.9], [-2.68, 9.7, 13.99], [-5.36, 3.53, 14.08], [-5.36, 7.59, 14.09], [-2.68, 3.11, 14.43], [-6.62, 7.8, 14.96], [-4.11, 7.8, 14.96], [-2.68, 0.67, 15.06], [-5.36, 1.96, 15.94], [-4.11, 4.99, 16.03], [-6.62, 4.99, 16.03], [-2.68, 9.68, 16.56], [-5.36, 5.2, 16.9], [-5.36, 9.26, 16.91], [-2.68, 3.08, 17.0], [-2.68, 7.07, 17.09], [-5.36, 0.96, 17.1], [-5.36, 6.65, 17.44], [-1.26, 1.18, 17.97], [-4.11, 1.18, 17.97], [-5.36, 4.21, 18.06], [-2.75, 5.48, 18.92], [-6.77, 8.55, 19.03], [-3.94, 8.55, 19.04], [-2.71, 3.05, 19.57], [-2.68, 8.75, 19.9], [-5.37, 2.63, 19.87], [-5.38, 6.63, 20.03], [-2.66, 0.44, 20.13], [-2.71, 4.51, 20.1], [-5.36, 0.04, 20.47], [-3.97, 4.69, 20.98], [-1.44, 4.75, 20.93], [-2.66, 7.75, 21.06], [-5.28, 8.95, 21.92], [-1.42, 2.01, 21.96], [-3.92, 1.82, 22.29], [-5.35, 6.52, 22.65], [-2.57, 2.19, 22.98], [-2.68, 6.28, 23.0], [-2.75, 10.04, 22.99], [-5.38, 3.92, 23.02], [-5.39, 8.01, 23.13], [-2.64, 3.65, 23.46], [-6.68, 8.24, 23.89], [-4.12, 8.2, 24.0], [-2.2, 1.19, 24.1], [-10.07, 1.29, 6.78], [-9.43, 4.69, 6.96], [-6.66, 4.53, 7.14], [-7.89, 9.04, 7.5], [0.04, 4.83, 7.82], [0.09, 8.86, 8.09], [-8.22, 2.71, 7.83], [-7.99, 6.48, 8.03], [-10.52, 0.39, 7.91], [-0.01, 6.36, 8.25], [-6.55, 0.77, 8.51], [-9.43, 0.58, 9.04], [0.2, 3.96, 9.1], [-7.94, 5.11, 9.98], [-1.36, 8.08, 10.07], [1.46, 8.08, 9.99], [-7.97, 2.62, 10.45], [-8.02, 8.29, 10.89], [0.03, 2.2, 10.78], [0.04, 6.11, 10.92], [-2.68, 0.02, 11.16], [-7.98, 4.04, 11.07], [-8.07, 9.74, 11.42], [-9.25, 4.22, 11.94], [-6.73, 4.2, 11.97], [-8.04, 7.29, 12.05], [0.0, 8.58, 12.93], [-6.79, 1.45, 13.02], [-9.3, 1.45, 13.02], [0.0, 6.14, 13.55], [-8.04, 1.66, 13.89], [-8.04, 5.72, 13.9], [-8.04, 9.7, 13.99], [0.0, 3.53, 14.08], [0.0, 7.59, 14.09], [-8.04, 3.11, 14.43], [-1.26, 7.8, 14.96], [1.26, 7.8, 14.96], [-8.04, 0.67, 15.06], [0.0, 1.96, 15.94], [1.26, 4.99, 16.03], [-1.26, 4.99, 16.03], [-8.04, 9.68, 16.56], [0.0, 5.2, 16.9], [0.0, 9.26, 16.91], [-8.04, 3.08, 17.0], [-8.04, 7.07, 17.09], [0.0, 0.96, 17.1], [0.0, 6.65, 17.44], [-6.62, 1.18, 17.97], [-9.47, 1.18, 17.97], [0.0, 4.21, 18.06], [-7.98, 5.47, 18.91], [-1.42, 8.55, 19.03], [1.44, 8.53, 19.04], [-8.02, 3.04, 19.57], [-8.03, 8.71, 19.92], [-0.0, 2.63, 19.86], [0.01, 6.68, 20.05], [-8.07, 0.43, 20.13], [-8.03, 4.5, 20.1], [-10.72, -0.02, 20.51], [-9.31, 4.73, 20.91], [-6.78, 4.68, 20.99], [-8.0, 7.66, 21.03], [0.07, 8.88, 21.83], [-6.83, 1.88, 22.24], [-9.34, 1.99, 21.95], [-0.0, 6.49, 22.67], [-8.17, 2.2, 22.95], [-8.03, 6.29, 23.06], [2.66, 10.14, 23.09], [-0.01, 4.01, 22.9], [0.01, 8.01, 23.1], [-8.15, 3.66, 23.43], [-1.29, 8.27, 23.85], [1.28, 8.21, 23.92], [-8.47, 1.18, 24.08], [-1.26, 8.17, 36.49], [-2.74, -0.1, 34.53], [-2.25, 9.44, 32.45], [1.05, 8.74, 30.26], [-1.46, 8.4, 28.34], [-2.9, 0.6, 26.21], [-7.63, 9.44, 36.49], [-9.11, 1.17, 34.53], [-0.58, 0.55, 32.45], [-5.34, 10.05, 30.38], [-7.5, 9.87, 28.24], [-8.0, 1.04, 26.3], [-3.6, 4.36, 36.49], [-2.41, 6.25, 34.53], [-4.6, 5.63, 32.45], [-1.46, 5.0, 30.48], [-3.89, 4.48, 28.23], [-2.03, 6.0, 26.45], [0.75, 5.63, 36.49], [1.95, 7.52, 34.53], [-0.24, 6.9, 32.45], [-7.7, 6.2, 30.36], [0.53, 5.73, 28.42], [1.21, 8.17, 26.77], [-5.62, 6.9, 36.49], [-4.42, 8.79, 34.53], [-6.61, 8.17, 32.45], [-3.47, 7.37, 30.28], [-5.82, 7.24, 28.26], [-3.89, 8.52, 26.4], [-1.59, 1.82, 36.49], [-0.4, 3.71, 34.53], [-2.59, 3.09, 32.45], [-10.01, 2.37, 30.3], [-1.54, 2.32, 28.24], [0.06, 3.79, 26.27], [-7.96, 3.09, 36.49], [-6.77, 4.98, 34.53], [-8.96, 4.36, 32.45], [-5.82, 3.76, 30.39], [-8.06, 3.56, 28.1], [-6.31, 5.13, 26.26], [-5.95, 0.55, 36.49], [-4.75, 2.44, 34.53], [-6.95, 1.82, 32.45], [-3.38, 1.04, 30.48], [-5.75, 1.03, 28.77], [-5.28, 2.3, 26.15]], "largest_force_eV_per_A": 0.07}, "notes_on_the_results": {"warnings": ["Alone, the slab of Sn has rearranged, moving an atom of Sn by 1.9 Å. Its bare levels are that slab's, and the work is measured against it.", "In the joined cell, through much of the slab of Sn, some distances between neighbours have changed by about 0.4 Å beyond any strain, so it may no longer have the structure that is named."]}, "run_times": ["structure search with the learned potential PET-MAD and D3 (204 atoms): 842 s on 16 vCPUs (AMD EPYC).", "r²SCAN+rVV10 potentials and edges of a bulk crystal in our DFT code (13 atoms): 6 s on 16 vCPUs (AMD EPYC).", "HSE06 band edges of a bulk crystal in our DFT code (13 atoms): 11 s on 16 vCPUs (AMD EPYC).", "r²SCAN+rVV10 relaxation of a slab in our DFT code, 3 runs (48 to 204 atoms): 66 to 769 s each on 16 vCPUs (AMD EPYC).", "r²SCAN+rVV10 single point of a slab in our DFT code (204 atoms): 509 s on 60 vCPUs (Intel Xeon).", "r²SCAN+rVV10 single point of a slab in our DFT code, 2 runs (48 to 156 atoms): 112 to 184 s each on 16 vCPUs (AMD EPYC, Intel Xeon)."]}